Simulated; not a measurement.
{"material": "Im-3m W(111) on P-3m1 AgScSe₂(0001)", "family": "metals on semiconductors and insulators", "design": {"substrate": "AgScSe2", "film": "W", "fit": 1}, "method": "One abrupt interface between two stoichiometric slabs in vacuum, at 0 K, with the film strained to the substrate. Indices are on the axes of each space group's standard setting. Each crystal was relaxed beforehand in r²SCAN+rVV10 in VASP. The learned potential PET-MAD ranked its faces and endings, and with D3 chose the arrangement, and but for magnetic metals and some other magnets set the film's thinning and inner displacements and each slab's far face, which DFT holds as they are. r²SCAN+rVV10 in our DFT code (PAW, 480 eV, dipole correction) relaxed up to 6 Å on each side of the interface, and the same atoms of each slab alone, for up to three pairs of endings. The values are those of the pair with the highest work of separation less the cost of its two cuts, which is the potential's less what the bare slabs gain in DFT. Band edges are those of the unstrained bulk crystals in HSE06, plus any spin–orbit shift from r²SCAN in VASP, lined up by the atoms' potentials in each slab's middle, and followed to the interface along any field there.", "check_against_measurements": {"summary": "The barriers were compared with published measurements on 249 pairs, whatever face was measured and with a pair's two barriers related by its measured gap, and were 0.45 eV off for electrons and 0.53 for holes (root mean square), with the largest misses on wide gaps. Their differences between two substrates under one metal beat predicting none, though for electrons only narrowly without the gaps of over 5 eV, but those between two metals on one substrate didn't: they were 0.44 eV off against 0.38, though 70% of those measured at 0.2 eV or more had the right sign. The works were compared with those of 62 pairs, mostly from liquid drops on ceramics or glass and then raised by 28% (the median by which the solid metals' calculated surface energies exceed their liquids' measured surface tensions), and were 0.76 J/m² too high on average, most of all on nitrides, SiC and diamond, and their differences were worse than predicting none (1.04 against 0.54 J/m²). The dipole is unchecked. Where two metals' barriers were calculated to differ by 0.65 eV or more, the measured difference was typically a third of that, so a ranking of metals is the calculation's, and may not hold in real contacts. The 25 electron barriers that were calculated at 0.6 eV or less, with 1.5 eV or more for holes, were 0.5 eV too low on average. About a fifth of the library was added after this comparison: most of its magnets, ordered alloys and semimetals, every crystal of over 24 atoms, and those with Pr, Nd or a noble gas. Eleven electron barriers with those metals, seven of them Cr's, were then 0.77 eV off, or 0.43 without Cr on BN, which was 2.2 eV too low. Three more were stopped unfinished.", "properties": {"electron barrier": {"bar": "missed, with an error in a change of substrate of 0.63 eV, against a bar of 0.40 and 1.31 for predicting no change", "least_change_taken_as_resolved": "0.65 eV"}, "hole barrier": {"bar": "missed, with an error in a change of substrate of 0.80 eV, against a bar of 0.40 and 1.71 for predicting no change", "least_change_taken_as_resolved": "0.8 eV"}}, "failed": {"a barrier's change between two metals on one substrate": "an error of 0.44 eV, against a bar of 0.40 and 0.38 for predicting no change", "work of separation": "an error in a change of 1.04 J/m², against a bar of 0.45 and 0.54 for predicting no change"}}, "known_limit": "Against measurements of liquid metals on crystals with a gap, this method's works of separation did worse than predicting no change. They are those of ideal, clean faces, and can be many times the measured ones, above all on diamond, SiC and nitrides.", "warnings": ["Nothing tests how far the two crystals would react in time, or whether this interface could be grown. Other faces, endings or oxygen contents can give very different values."], "caution": "Some of these results are doubtful; see the notes after them.", "substrate": {"formula": "AgScSe2", "space_group": "P-3m1", "lattice_lengths_A": [3.885, 3.885, 6.591], "face": "(0001)", "cells_in_the_ending": 2, "outer_planes_before_relaxing": "Ag, Se₂ at 1.8 Å", "on_the_relaxed_bare_face": "each element's outermost atom lies at a depth of 0.0 Å for Ag, 1.3 Å for Se and 2.8 Å for Sc", "hse06_gap_eV": 1.35, "r2scan_rvv10_gap_without_spin_orbit_coupling_eV": 0.91, "spin_orbit_coupling_included": true, "bare_ionisation_energy_eV": 4.18, "bare_electron_affinity_eV": 2.83}, "film": {"formula": "W", "space_group": "Im-3m", "lattice_lengths_A": [3.159, 3.159, 3.159], "face": "(111)", "cells_in_the_ending": 1, "outer_planes_before_relaxing": "W, W at 0.9 Å, W at 1.8 Å, W at 2.7 Å", "note": "The lattice lengths are the unstrained crystal's, and the bare levels the strained film's.", "bare_work_function_eV": 4.25}, "fit": "3 cells of W(111) on 4 of AgScSe₂(0001), with [11-2] along [11-20], in 52.3 Å² and 103 atoms; the film is strained by +0.4% and +0.4% in the plane and −0.2% along its normal", "values": {"electron_barrier_eV": 0.28, "hole_barrier_eV": 1.07, "work_of_separation_J_per_m2": 2.23, "shortest_distance_across_A": 2.75, "interface_dipole_eV": 1.14}, "standard_errors": {"electron_barrier_eV": 0.2, "hole_barrier_eV": 0.2, "interface_dipole_eV": 0.2}, "definitions": {"electron_barrier_eV": "The substrate's conduction edge less the Fermi level.", "hole_barrier_eV": "The Fermi level less the substrate's valence edge.", "work_of_separation_J_per_m2": "The energy to part the interface into two relaxed slabs, with the film still strained.", "shortest_distance_across_A": "The shortest distance between an atom of the substrate and one of the film.", "interface_dipole_eV": "How far joining raises the film's levels against the substrate's, from where a common vacuum level puts them.", "standard_errors": "Rough allowances for tied endings, a field in a slab, charge in r²SCAN's bands or a semimetal's gap on the k-mesh. They aren't statistical, and leave out the method's own error."}, "search": ["the learned potential PET-MAD, with D3's dispersion, relaxed 32 placings, and has a work of separation of 2.40 J/m² for this one", "AgScSe₂(0001) is made neutral by a partly filled outer plane, and ends, before relaxing and in 2 cells of its face, in Ag, Se₂ at 1.8 Å"], "other_endings": [], "bonding": "shortest distance across 2.75 Å (W–Ag, the film's atom first); contacts within 1.17 times their covalent radii and 0.7 Å of both atoms' shortest: W–Ag 26.8 per nm² at 2.75–3.33 Å, W–Se 5.7 per nm² at 2.77–2.79 Å", "structure": {"cell_A": [[-7.77, 0.0, 0.0], [3.885, -6.729, 0.0], [0.0, 0.0, 50.4]], "symbols": "Ag Se Se Sc Sc Se Se Ag Ag Se Se Sc Sc Se Se Ag Ag Se Se Sc Sc Se Se Ag Ag Se Se Sc Sc Se Se Ag Ag Se Se Sc Sc Se Se Ag Ag Se Se Sc Sc Se Se Ag Ag Se Se Sc Sc Se Se Ag Ag Se Se Sc Sc Se Se Ag W W W W W W W W W W W W W W W W W W W W W W W W W W W W W W W W W W W W W W W", "substrate_atoms": 64, "positions_from_the_learned_potential_A": [[1.92, -3.37, 6.56], [-1.98, -1.13, 7.89], [-3.85, -4.46, 7.89], [1.91, -3.38, 9.48], [-1.9, -3.33, 9.39], [0.0, -2.24, 10.99], [-1.94, -5.6, 10.92], [1.94, -3.36, 12.72], [-1.94, -3.36, 12.72], [-1.94, -1.12, 14.48], [-3.89, -4.49, 14.48], [1.94, -3.36, 16.02], [-1.94, -3.36, 16.02], [-0.0, -2.24, 17.55], [-1.94, -5.61, 17.55], [1.94, -3.36, 19.31], [-1.94, -3.36, 19.31], [-1.94, -1.12, 21.07], [-3.89, -4.49, 21.07], [1.94, -3.36, 22.61], [-1.94, -3.36, 22.61], [-0.0, -2.24, 24.15], [-1.94, -5.61, 24.15], [1.94, -3.36, 25.9], [-1.94, -3.36, 25.9], [-1.95, -1.11, 27.66], [-3.88, -4.46, 27.65], [1.95, -3.39, 29.18], [-1.85, -3.35, 29.12], [0.13, -2.05, 30.7], [-1.95, -5.61, 30.64], [-1.12, -3.58, 32.28], [-0.02, -0.0, 6.56], [-0.03, -4.5, 7.89], [-5.79, -1.09, 7.89], [-0.04, -0.02, 9.48], [0.04, -6.7, 9.39], [1.94, -5.61, 10.99], [-3.88, -2.24, 10.92], [0.0, 0.0, 12.72], [-0.0, -6.73, 12.72], [-0.0, -4.49, 14.48], [-5.83, -1.12, 14.48], [0.0, 0.0, 16.02], [-0.0, -6.73, 16.02], [1.94, -5.61, 17.55], [-3.89, -2.24, 17.55], [0.0, 0.0, 19.31], [-0.0, -6.73, 19.31], [-0.0, -4.49, 21.07], [-5.83, -1.12, 21.07], [0.0, 0.0, 22.61], [-0.0, -6.73, 22.61], [1.94, -5.61, 24.15], [-3.89, -2.24, 24.15], [0.0, 0.0, 25.9], [-0.0, -6.73, 25.9], [0.04, -4.5, 27.67], [-5.83, -1.12, 27.72], [3.81, -6.64, 29.17], [-3.87, -0.02, 29.22], [1.84, -5.61, 30.84], [-3.81, -2.49, 30.7], [-4.96, -0.88, 32.29], [0.26, -5.6, 43.84], [2.85, -5.6, 43.12], [1.55, -3.36, 42.34], [0.26, -1.12, 41.36], [2.85, -5.6, 40.45], [1.55, -3.36, 39.54], [0.26, -5.6, 38.62], [2.85, -5.6, 37.7], [1.56, -3.36, 36.82], [0.26, -5.6, 35.88], [2.88, -5.6, 34.92], [1.52, -3.27, 34.15], [0.71, -5.6, 33.29], [0.26, -1.12, 43.84], [-4.92, -1.12, 43.12], [-2.33, -5.6, 42.34], [-3.63, -3.36, 41.36], [-4.92, -1.11, 40.45], [-2.33, -5.6, 39.54], [0.26, -1.11, 38.62], [-4.93, -1.11, 37.72], [-2.34, -5.6, 36.79], [0.25, -1.11, 35.9], [-4.93, -1.09, 35.03], [-2.32, -5.6, 34.07], [0.14, -1.09, 33.3], [-3.63, -3.36, 43.84], [-1.04, -3.36, 43.12], [-2.33, -1.12, 42.34], [0.26, -5.6, 41.36], [-1.04, -3.36, 40.45], [-2.33, -1.11, 39.54], [-3.63, -3.36, 38.62], [-1.04, -3.36, 37.72], [-2.33, -1.11, 36.82], [-3.63, -3.36, 35.9], [-1.04, -3.38, 35.03], [-2.36, -1.2, 34.15], [-3.75, -3.39, 33.31]], "relaxed_positions_A": [[1.92, -3.37, 6.56], [-1.98, -1.13, 7.89], [-3.85, -4.46, 7.89], [1.91, -3.38, 9.48], [-1.9, -3.33, 9.39], [0.0, -2.24, 10.99], [-1.94, -5.6, 10.92], [1.94, -3.36, 12.72], [-1.94, -3.36, 12.72], [-1.94, -1.12, 14.48], [-3.89, -4.49, 14.48], [1.94, -3.36, 16.02], [-1.94, -3.36, 16.02], [0.0, -2.24, 17.55], [-1.94, -5.61, 17.55], [1.94, -3.36, 19.31], [-1.94, -3.36, 19.31], [-1.94, -1.12, 21.07], [-3.89, -4.49, 21.07], [1.94, -3.36, 22.61], [-1.94, -3.36, 22.61], [0.0, -2.24, 24.15], [-1.94, -5.61, 24.15], [1.94, -3.36, 25.9], [-1.94, -3.36, 25.9], [-1.94, -1.11, 27.63], [-3.87, -4.46, 27.63], [1.96, -3.41, 29.21], [-1.84, -3.35, 29.09], [0.13, -2.04, 30.7], [-1.93, -5.59, 30.62], [-1.17, -3.57, 32.28], [-0.02, -0.0, 6.56], [-0.03, -4.5, 7.89], [-5.79, -1.09, 7.89], [-0.04, -0.02, 9.48], [0.04, -6.7, 9.39], [1.94, -5.61, 10.99], [-3.88, -2.24, 10.92], [0.0, 0.0, 12.72], [0.0, -6.73, 12.72], [0.0, -4.49, 14.48], [-5.83, -1.12, 14.48], [0.0, 0.0, 16.02], [0.0, -6.73, 16.02], [1.94, -5.61, 17.55], [-3.89, -2.24, 17.55], [0.0, 0.0, 19.31], [0.0, -6.73, 19.31], [0.0, -4.49, 21.07], [-5.83, -1.12, 21.07], [0.0, 0.0, 22.61], [0.0, -6.73, 22.61], [1.94, -5.61, 24.15], [-3.89, -2.24, 24.15], [0.0, 0.0, 25.9], [0.0, -6.73, 25.9], [0.05, -4.51, 27.65], [-5.83, -1.13, 27.71], [3.82, -6.64, 29.17], [-3.87, -0.03, 29.22], [1.84, -5.62, 30.84], [-3.77, -2.49, 30.71], [-5.04, -0.89, 32.26], [0.25, -5.6, 43.86], [2.84, -5.61, 43.14], [1.54, -3.36, 42.36], [0.25, -1.12, 41.38], [2.84, -5.6, 40.47], [1.54, -3.36, 39.56], [0.25, -5.6, 38.65], [2.84, -5.6, 37.71], [1.54, -3.36, 36.83], [0.26, -5.6, 35.91], [2.87, -5.6, 34.96], [1.52, -3.33, 34.17], [0.54, -5.6, 33.31], [0.25, -1.12, 43.86], [-4.93, -1.12, 43.14], [-2.34, -5.6, 42.36], [-3.64, -3.36, 41.38], [-4.93, -1.12, 40.47], [-2.34, -5.6, 39.56], [0.25, -1.11, 38.65], [-4.94, -1.11, 37.73], [-2.34, -5.6, 36.79], [0.23, -1.11, 35.93], [-4.94, -1.11, 35.01], [-2.33, -5.6, 34.09], [0.14, -1.14, 33.34], [-3.64, -3.36, 43.86], [-1.05, -3.36, 43.14], [-2.34, -1.12, 42.36], [0.25, -5.6, 41.38], [-1.05, -3.36, 40.47], [-2.34, -1.11, 39.56], [-3.64, -3.36, 38.65], [-1.05, -3.36, 37.73], [-2.35, -1.11, 36.83], [-3.65, -3.36, 35.93], [-1.06, -3.37, 35.02], [-2.36, -1.15, 34.17], [-3.75, -3.33, 33.34]], "largest_force_eV_per_A": 0.058}, "notes_on_the_results": {"warnings": ["AgScSe₂'s bare levels, and so the dipole, are those of its partly filled plane, and may be far from a real surface's. So may the line-up, where the crystals hardly bond.", "The Fermi level has reached r²SCAN's own conduction band, whose carriers hold it back, so the barriers are less sure. The edges are read just behind the relaxed atoms.", "The joined cell has rearranged, moving an atom of Ag in AgScSe₂ by 1.5 Å, and another search could end elsewhere."]}, "run_times": ["structure search with the learned potential PET-MAD and D3 (103 atoms): 172 s on 16 vCPUs (AMD EPYC).", "r²SCAN+rVV10 potentials and edges of a bulk crystal in our DFT code (4 atoms): 3 s on 16 vCPUs (AMD EPYC).", "HSE06 band edges of a bulk crystal in our DFT code (4 atoms): 14 s on 16 vCPUs (AMD EPYC).", "r²SCAN+rVV10 relaxation of a slab in our DFT code, 3 runs (39 to 103 atoms): 56 to 1,292 s each on 16 vCPUs (AMD EPYC).", "r²SCAN+rVV10 single point of a slab in our DFT code (103 atoms): 279 s on 60 vCPUs (Intel Xeon).", "r²SCAN+rVV10 single point of a slab in our DFT code, 2 runs (39 to 64 atoms): 55 to 225 s each on 16 vCPUs (AMD EPYC)."]}